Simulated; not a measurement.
{"series": "On oxides, Hacnac hands one acnac to a metal atom, while the rest of it bonds to an O atom", "what_changes": "the surface", "about": "These values are gathered from the members' own records, and the series may have further members that aren't given here. A pair of members is compared in the methods that have both. The methods disagree on it if two put it in opposite orders, each by more than any stated margin, and it's otherwise too close to tell if one is within that margin. Signs are counted likewise. A percentage is null where the mean size is within the margin. Agreement between methods doesn't show that they're right.", "quantities": [{"quantity": "the barrier from the lowest earlier minimum on the surface to the saddle, in eV", "methods_and_checks": ["A model of a step in thermal atomic layer etching. Materials and reagents are varied systematically, so this pair needn't be a known or workable etch. A star marks what is bound to the surface. Each gas is the one written molecule, though some would condense or form dimers, as those of Al and Ga do strongly. Plane-wave PAW DFT on slabs in the DFT code, with no zero-point terms. A learned potential proposed the structures, r²SCAN+rVV10 converged them, and any other method is a single point on those. This sort of step hasn't been checked against measurements on surfaces. RPBE has no dispersion term, so can put a state that dispersion binds, as it does a large adsorbed molecule, far too high. The methods' agreement is therefore also counted without it. A search with twice the effort and another seed led DFT to a highest saddle or a product over 0.1 eV lower in 8 of 28 repeated cases (by up to 1.19 eV), and to another sort of outcome in 3. On bare oxides alone, it found a lower one in 4 of 7."], "members": [{"member": "amorphous SiO₂ with 1.4 free OH per nm²", "note": "O* + Hacnac → O–H* + acnac*. acnac is 4-iminopent-2-en-2-olate. H goes to a bridging O of the same Si atom. No path was converged up to one of its minima, so a higher saddle may lie there. The reacting Si is in a strained three-membered ring, so it's probably more reactive than most of a silica surface. It's on the prepared surface, which can rebuild to a lower form. Its own record lists a doubt. It counts from the gas bound at another site.", "r²SCAN+rVV10": 2.03, "HSE06-D3(BJ)": 2.08, "rev-vdW-DF2": 1.98, "RPBE": 1.87, "ωB97M-V": 2.11}, {"member": "bare MgO(100)", "note": "O* + Hacnac → O–H* + acnac*. acnac is 4-iminopent-2-en-2-olate. H goes to a bridging O of the same Mg atom. The ligand lands beside the reacting atom.", "r²SCAN+rVV10": 0.36, "HSE06-D3(BJ)": 0.35, "rev-vdW-DF2": 0.37, "RPBE": 0.4, "ωB97M-V": 0.49}, {"member": "bare amorphous Al₂O₃", "note": "O* + Hacnac → O–H* + acnac*. acnac is 4-iminopent-2-en-2-olate. H goes to a bridging O of the same Al atom. Its own record lists a doubt.", "r²SCAN+rVV10": 0.21, "HSE06-D3(BJ)": 0.19, "rev-vdW-DF2": 0.2, "RPBE": -0.15, "ωB97M-V": 0.32}, {"member": "bare amorphous HfO₂", "note": "O* + Hacnac → O–H* + acnac*. acnac is 4-iminopent-2-en-2-olate. H goes to a bridging O that isn't bonded to that Hf atom. Its own record lists a doubt.", "r²SCAN+rVV10": 0.43, "HSE06-D3(BJ)": 0.38, "rev-vdW-DF2": 0.41, "RPBE": 0.18, "ωB97M-V": 0.49}, {"member": "bare bixbyite Y₂O₃(111)", "note": "O* + Hacnac → O–H* + acnac*. acnac is 4-iminopent-2-en-2-olate. H goes to a bridging O of the same Y atom. The ligand lands beside the reacting atom.", "r²SCAN+rVV10": 0.06, "HSE06-D3(BJ)": 0.05, "rev-vdW-DF2": 0.01, "RPBE": -0.34, "ωB97M-V": 0.14}, {"member": "bare monoclinic HfO₂(-111)", "note": "O* + Hacnac → O–H* + acnac*. acnac is 4-iminopent-2-en-2-olate. H goes to a bridging O of the same Hf atom. Its own record lists a doubt. It counts from the gas bound at another site.", "r²SCAN+rVV10": 0.4, "HSE06-D3(BJ)": 0.39, "rev-vdW-DF2": 0.41, "RPBE": 0.52, "ωB97M-V": 0.47}, {"member": "bare monoclinic ZrO₂(-111)", "note": "O* + Hacnac → O–H* + acnac*. acnac is 4-iminopent-2-en-2-olate. H goes to a bridging O of the same Zr atom. Its own record lists a doubt. It counts from the gas bound at another site.", "r²SCAN+rVV10": 0.41, "HSE06-D3(BJ)": 0.41, "rev-vdW-DF2": 0.42, "RPBE": 0.55, "ωB97M-V": 0.49}, {"member": "bare rutile SnO₂(110)", "note": "O* + Hacnac → O–H* + acnac*. acnac is 4-iminopent-2-en-2-olate. H goes to a bridging O that isn't bonded to that Sn atom. Its own record lists a doubt.", "r²SCAN+rVV10": 0.28, "HSE06-D3(BJ)": 0.26, "rev-vdW-DF2": 0.24, "RPBE": 0.23}, {"member": "bare rutile TiO₂(110)", "note": "O* + Hacnac → O–H* + acnac*. acnac is 4-iminopent-2-en-2-olate. H goes to a bridging O that isn't bonded to that Ti atom. Its own record lists a doubt.", "r²SCAN+rVV10": 0.63, "HSE06-D3(BJ)": 0.65, "rev-vdW-DF2": 0.6, "RPBE": 0.68, "ωB97M-V": 0.82}, {"member": "bare wurtzite ZnO(10-10)", "note": "O* + Hacnac → O–H* + acnac*. acnac is 4-iminopent-2-en-2-olate. H goes to a bridging O of the same Zn atom.", "r²SCAN+rVV10": 0.22, "HSE06-D3(BJ)": 0.19, "rev-vdW-DF2": 0.23, "RPBE": 0.35, "ωB97M-V": 0.23}, {"member": "bare α-Al₂O₃(0001)", "note": "O* + Hacnac → O–H* + acnac*. acnac is 4-iminopent-2-en-2-olate. H goes to a bridging O of the same Al atom.", "r²SCAN+rVV10": 0.42, "HSE06-D3(BJ)": 0.53, "rev-vdW-DF2": 0.41, "RPBE": 0.65, "ωB97M-V": 0.5}, {"member": "bare α-MoO₃(010)", "note": "O* + Hacnac → O–H* + acnac*. acnac is 4-iminopent-2-en-2-olate. H goes to a bridging O of the same Mo atom. The path also pulls the metal atom from its site. The gap all but closes on the way. No path was found."}, {"member": "bare β-Ga₂O₃(010)", "note": "O* + Hacnac → O–H* + acnac*. acnac is 4-iminopent-2-en-2-olate. H goes to a bridging O of the same Ga atom. It's on the prepared surface, which can rebuild to a lower form. A path with no barrier was found."}], "agreement": {"margin": 0.03, "all methods but RPBE": {"on_each_member's_sign": {"agree": 10, "disagree": 0, "too_close_to_tell": 1}, "on_each_pair's_order": {"agree": 43, "disagree": 0, "too_close_to_tell": 12}}, "all methods": {"on_each_member's_sign": {"agree": 9, "disagree": 2}, "on_each_pair's_order": {"agree": 40, "disagree": 5, "too_close_to_tell": 10}}, "HSE06-D3(BJ) against r²SCAN+rVV10": {"on_each_member's_sign": {"agree": 11, "disagree": 0}, "on_each_pair's_order": {"agree": 47, "disagree": 0, "too_close_to_tell": 8}, "mean_difference": 0.00273, "mean_absolute_difference_as_percent_of_the_mean_size": 6.1, "mean_absolute_difference_in_changes_between_members_as_percent_of_their_mean_size": 10.2}, "rev-vdW-DF2 against r²SCAN+rVV10": {"on_each_member's_sign": {"agree": 10, "disagree": 0, "too_close_to_tell": 1}, "on_each_pair's_order": {"agree": 47, "disagree": 0, "too_close_to_tell": 8}, "mean_difference": -0.0155, "mean_absolute_difference_as_percent_of_the_mean_size": 4.6, "mean_absolute_difference_in_changes_between_members_as_percent_of_their_mean_size": 6.2}, "ωB97M-V against r²SCAN+rVV10": {"on_each_member's_sign": {"agree": 10, "disagree": 0}, "on_each_pair's_order": {"agree": 34, "disagree": 0, "too_close_to_tell": 11}, "mean_difference": 0.089, "mean_absolute_difference_as_percent_of_the_mean_size": 17.2, "mean_absolute_difference_in_changes_between_members_as_percent_of_their_mean_size": 10.5}, "RPBE against r²SCAN+rVV10": {"on_each_member's_sign": {"agree": 9, "disagree": 2}, "on_each_pair's_order": {"agree": 43, "disagree": 4, "too_close_to_tell": 8}, "mean_difference": -0.0464, "mean_absolute_difference_as_percent_of_the_mean_size": 35.4, "mean_absolute_difference_in_changes_between_members_as_percent_of_their_mean_size": 55.6}}}, {"quantity": "the largest rise on the whole way from the reactants to the products, any desorption included, in eV", "methods_and_checks": ["A model of a step in thermal atomic layer etching. Materials and reagents are varied systematically, so this pair needn't be a known or workable etch. A star marks what is bound to the surface. Each gas is the one written molecule, though some would condense or form dimers, as those of Al and Ga do strongly. Plane-wave PAW DFT on slabs in the DFT code, with no zero-point terms. A learned potential proposed the structures, r²SCAN+rVV10 converged them, and any other method is a single point on those. This sort of step hasn't been checked against measurements on surfaces. RPBE has no dispersion term, so can put a state that dispersion binds, as it does a large adsorbed molecule, far too high. The methods' agreement is therefore also counted without it. A search with twice the effort and another seed led DFT to a highest saddle or a product over 0.1 eV lower in 8 of 28 repeated cases (by up to 1.19 eV), and to another sort of outcome in 3. On bare oxides alone, it found a lower one in 4 of 7."], "members": [{"member": "amorphous SiO₂ with 1.4 free OH per nm²", "note": "O* + Hacnac → O–H* + acnac*. acnac is 4-iminopent-2-en-2-olate. H goes to a bridging O of the same Si atom. No path was converged up to one of its minima, so a higher saddle may lie there. The reacting Si is in a strained three-membered ring, so it's probably more reactive than most of a silica surface. It's on the prepared surface, which can rebuild to a lower form. Its own record lists a doubt. It counts from the gas bound at another site.", "r²SCAN+rVV10": 2.03, "HSE06-D3(BJ)": 2.08, "rev-vdW-DF2": 1.98, "RPBE": 1.87, "ωB97M-V": 2.11}, {"member": "bare MgO(100)", "note": "O* + Hacnac → O–H* + acnac*. acnac is 4-iminopent-2-en-2-olate. H goes to a bridging O of the same Mg atom. The ligand lands beside the reacting atom.", "r²SCAN+rVV10": 0.36, "HSE06-D3(BJ)": 0.35, "rev-vdW-DF2": 0.37, "RPBE": 0.46, "ωB97M-V": 0.49}, {"member": "bare amorphous Al₂O₃", "note": "O* + Hacnac → O–H* + acnac*. acnac is 4-iminopent-2-en-2-olate. H goes to a bridging O of the same Al atom. Its own record lists a doubt.", "r²SCAN+rVV10": 0.21, "HSE06-D3(BJ)": 0.19, "rev-vdW-DF2": 0.2, "RPBE": 0.0, "ωB97M-V": 0.32}, {"member": "bare amorphous HfO₂", "note": "O* + Hacnac → O–H* + acnac*. acnac is 4-iminopent-2-en-2-olate. H goes to a bridging O that isn't bonded to that Hf atom. Its own record lists a doubt.", "r²SCAN+rVV10": 0.43, "HSE06-D3(BJ)": 0.38, "rev-vdW-DF2": 0.41, "RPBE": 0.18, "ωB97M-V": 0.49}, {"member": "bare bixbyite Y₂O₃(111)", "note": "O* + Hacnac → O–H* + acnac*. acnac is 4-iminopent-2-en-2-olate. H goes to a bridging O of the same Y atom. The ligand lands beside the reacting atom.", "r²SCAN+rVV10": 0.06, "HSE06-D3(BJ)": 0.05, "rev-vdW-DF2": 0.01, "RPBE": 0.0, "ωB97M-V": 0.14}, {"member": "bare monoclinic HfO₂(-111)", "note": "O* + Hacnac → O–H* + acnac*. acnac is 4-iminopent-2-en-2-olate. H goes to a bridging O of the same Hf atom. Its own record lists a doubt. It counts from the gas bound at another site.", "r²SCAN+rVV10": 0.4, "HSE06-D3(BJ)": 0.39, "rev-vdW-DF2": 0.41, "RPBE": 0.52, "ωB97M-V": 0.47}, {"member": "bare monoclinic ZrO₂(-111)", "note": "O* + Hacnac → O–H* + acnac*. acnac is 4-iminopent-2-en-2-olate. H goes to a bridging O of the same Zr atom. Its own record lists a doubt. It counts from the gas bound at another site.", "r²SCAN+rVV10": 0.41, "HSE06-D3(BJ)": 0.41, "rev-vdW-DF2": 0.42, "RPBE": 0.55, "ωB97M-V": 0.49}, {"member": "bare rutile SnO₂(110)", "note": "O* + Hacnac → O–H* + acnac*. acnac is 4-iminopent-2-en-2-olate. H goes to a bridging O that isn't bonded to that Sn atom. Its own record lists a doubt.", "r²SCAN+rVV10": 0.28, "HSE06-D3(BJ)": 0.26, "rev-vdW-DF2": 0.24, "RPBE": 0.23}, {"member": "bare rutile TiO₂(110)", "note": "O* + Hacnac → O–H* + acnac*. acnac is 4-iminopent-2-en-2-olate. H goes to a bridging O that isn't bonded to that Ti atom. Its own record lists a doubt.", "r²SCAN+rVV10": 0.63, "HSE06-D3(BJ)": 0.65, "rev-vdW-DF2": 0.6, "RPBE": 0.68, "ωB97M-V": 0.82}, {"member": "bare wurtzite ZnO(10-10)", "note": "O* + Hacnac → O–H* + acnac*. acnac is 4-iminopent-2-en-2-olate. H goes to a bridging O of the same Zn atom.", "r²SCAN+rVV10": 0.22, "HSE06-D3(BJ)": 0.19, "rev-vdW-DF2": 0.23, "RPBE": 0.35, "ωB97M-V": 0.23}, {"member": "bare α-Al₂O₃(0001)", "note": "O* + Hacnac → O–H* + acnac*. acnac is 4-iminopent-2-en-2-olate. H goes to a bridging O of the same Al atom.", "r²SCAN+rVV10": 0.42, "HSE06-D3(BJ)": 0.53, "rev-vdW-DF2": 0.41, "RPBE": 0.65, "ωB97M-V": 0.5}, {"member": "bare α-MoO₃(010)", "note": "O* + Hacnac → O–H* + acnac*. acnac is 4-iminopent-2-en-2-olate. H goes to a bridging O of the same Mo atom. The path also pulls the metal atom from its site. The gap all but closes on the way. No path was found."}, {"member": "bare β-Ga₂O₃(010)", "note": "O* + Hacnac → O–H* + acnac*. acnac is 4-iminopent-2-en-2-olate. H goes to a bridging O of the same Ga atom. It's on the prepared surface, which can rebuild to a lower form. A path with no barrier was found. The rise from the adsorbed complex is unknown."}], "agreement": {"margin": 0.03, "all methods but RPBE": {"on_each_member's_sign": {"agree": 10, "disagree": 0, "too_close_to_tell": 1}, "on_each_pair's_order": {"agree": 43, "disagree": 0, "too_close_to_tell": 12}}, "all methods": {"on_each_member's_sign": {"agree": 9, "disagree": 0, "too_close_to_tell": 2}, "on_each_pair's_order": {"agree": 39, "disagree": 5, "too_close_to_tell": 11}}, "HSE06-D3(BJ) against r²SCAN+rVV10": {"on_each_member's_sign": {"agree": 11, "disagree": 0}, "on_each_pair's_order": {"agree": 47, "disagree": 0, "too_close_to_tell": 8}, "mean_difference": 0.00273, "mean_absolute_difference_as_percent_of_the_mean_size": 6.1, "mean_absolute_difference_in_changes_between_members_as_percent_of_their_mean_size": 10.2}, "rev-vdW-DF2 against r²SCAN+rVV10": {"on_each_member's_sign": {"agree": 10, "disagree": 0, "too_close_to_tell": 1}, "on_each_pair's_order": {"agree": 47, "disagree": 0, "too_close_to_tell": 8}, "mean_difference": -0.0155, "mean_absolute_difference_as_percent_of_the_mean_size": 4.6, "mean_absolute_difference_in_changes_between_members_as_percent_of_their_mean_size": 6.2}, "ωB97M-V against r²SCAN+rVV10": {"on_each_member's_sign": {"agree": 10, "disagree": 0}, "on_each_pair's_order": {"agree": 34, "disagree": 0, "too_close_to_tell": 11}, "mean_difference": 0.089, "mean_absolute_difference_as_percent_of_the_mean_size": 17.2, "mean_absolute_difference_in_changes_between_members_as_percent_of_their_mean_size": 10.5}, "RPBE against r²SCAN+rVV10": {"on_each_member's_sign": {"agree": 9, "disagree": 0, "too_close_to_tell": 2}, "on_each_pair's_order": {"agree": 42, "disagree": 4, "too_close_to_tell": 9}, "mean_difference": 0.00364, "mean_absolute_difference_as_percent_of_the_mean_size": 27.5, "mean_absolute_difference_in_changes_between_members_as_percent_of_their_mean_size": 41.5}}}, {"quantity": "the saddle's energy from the gas, in eV", "methods_and_checks": ["A model of a step in thermal atomic layer etching. Materials and reagents are varied systematically, so this pair needn't be a known or workable etch. A star marks what is bound to the surface. Each gas is the one written molecule, though some would condense or form dimers, as those of Al and Ga do strongly. Plane-wave PAW DFT on slabs in the DFT code, with no zero-point terms. A learned potential proposed the structures, r²SCAN+rVV10 converged them, and any other method is a single point on those. This sort of step hasn't been checked against measurements on surfaces. RPBE has no dispersion term, so can put a state that dispersion binds, as it does a large adsorbed molecule, far too high. The methods' agreement is therefore also counted without it. A search with twice the effort and another seed led DFT to a highest saddle or a product over 0.1 eV lower in 8 of 28 repeated cases (by up to 1.19 eV), and to another sort of outcome in 3. On bare oxides alone, it found a lower one in 4 of 7."], "members": [{"member": "amorphous SiO₂ with 1.4 free OH per nm²", "note": "O* + Hacnac → O–H* + acnac*. acnac is 4-iminopent-2-en-2-olate. H goes to a bridging O of the same Si atom. No path was converged up to one of its minima, so a higher saddle may lie there. The reacting Si is in a strained three-membered ring, so it's probably more reactive than most of a silica surface. It's on the prepared surface, which can rebuild to a lower form. Its own record lists a doubt.", "r²SCAN+rVV10": -0.27, "HSE06-D3(BJ)": -0.19, "rev-vdW-DF2": -0.12, "RPBE": 0.98, "ωB97M-V": -0.23}, {"member": "bare MgO(100)", "note": "O* + Hacnac → O–H* + acnac*. acnac is 4-iminopent-2-en-2-olate. H goes to a bridging O of the same Mg atom. The ligand lands beside the reacting atom.", "r²SCAN+rVV10": -0.79, "HSE06-D3(BJ)": -0.94, "rev-vdW-DF2": -0.56, "RPBE": 0.46, "ωB97M-V": -0.67}, {"member": "bare amorphous Al₂O₃", "note": "O* + Hacnac → O–H* + acnac*. acnac is 4-iminopent-2-en-2-olate. H goes to a bridging O of the same Al atom. Its own record lists a doubt.", "r²SCAN+rVV10": -1.94, "HSE06-D3(BJ)": -1.97, "rev-vdW-DF2": -1.75, "RPBE": -0.95, "ωB97M-V": -1.86}, {"member": "bare amorphous HfO₂", "note": "O* + Hacnac → O–H* + acnac*. acnac is 4-iminopent-2-en-2-olate. H goes to a bridging O that isn't bonded to that Hf atom. Its own record lists a doubt.", "r²SCAN+rVV10": -2.09, "HSE06-D3(BJ)": -2.15, "rev-vdW-DF2": -1.79, "RPBE": -0.71, "ωB97M-V": -2.08}, {"member": "bare bixbyite Y₂O₃(111)", "note": "O* + Hacnac → O–H* + acnac*. acnac is 4-iminopent-2-en-2-olate. H goes to a bridging O of the same Y atom. The ligand lands beside the reacting atom.", "r²SCAN+rVV10": -1.86, "HSE06-D3(BJ)": -1.87, "rev-vdW-DF2": -1.65, "RPBE": -0.67, "ωB97M-V": -1.85}, {"member": "bare monoclinic HfO₂(-111)", "note": "O* + Hacnac → O–H* + acnac*. acnac is 4-iminopent-2-en-2-olate. H goes to a bridging O of the same Hf atom. Its own record lists a doubt.", "r²SCAN+rVV10": -1.82, "HSE06-D3(BJ)": -1.81, "rev-vdW-DF2": -1.47, "RPBE": 0.15, "ωB97M-V": -1.83}, {"member": "bare monoclinic ZrO₂(-111)", "note": "O* + Hacnac → O–H* + acnac*. acnac is 4-iminopent-2-en-2-olate. H goes to a bridging O of the same Zr atom. Its own record lists a doubt.", "r²SCAN+rVV10": -1.68, "HSE06-D3(BJ)": -1.73, "rev-vdW-DF2": -1.38, "RPBE": 0.21, "ωB97M-V": -1.71}, {"member": "bare rutile SnO₂(110)", "note": "O* + Hacnac → O–H* + acnac*. acnac is 4-iminopent-2-en-2-olate. H goes to a bridging O that isn't bonded to that Sn atom. Its own record lists a doubt.", "r²SCAN+rVV10": -2.5, "HSE06-D3(BJ)": -2.42, "rev-vdW-DF2": -2.02, "RPBE": -0.41}, {"member": "bare rutile TiO₂(110)", "note": "O* + Hacnac → O–H* + acnac*. acnac is 4-iminopent-2-en-2-olate. H goes to a bridging O that isn't bonded to that Ti atom. Its own record lists a doubt.", "r²SCAN+rVV10": -1.49, "HSE06-D3(BJ)": -1.49, "rev-vdW-DF2": -1.19, "RPBE": 0.57, "ωB97M-V": -1.37}, {"member": "bare wurtzite ZnO(10-10)", "note": "O* + Hacnac → O–H* + acnac*. acnac is 4-iminopent-2-en-2-olate. H goes to a bridging O of the same Zn atom.", "r²SCAN+rVV10": -1.65, "HSE06-D3(BJ)": -1.56, "rev-vdW-DF2": -1.33, "RPBE": -0.09, "ωB97M-V": -1.59}, {"member": "bare α-Al₂O₃(0001)", "note": "O* + Hacnac → O–H* + acnac*. acnac is 4-iminopent-2-en-2-olate. H goes to a bridging O of the same Al atom.", "r²SCAN+rVV10": -2.13, "HSE06-D3(BJ)": -2.16, "rev-vdW-DF2": -1.87, "RPBE": -0.51, "ωB97M-V": -2.04}, {"member": "bare α-MoO₃(010)", "note": "O* + Hacnac → O–H* + acnac*. acnac is 4-iminopent-2-en-2-olate. H goes to a bridging O of the same Mo atom. The path also pulls the metal atom from its site. The gap all but closes on the way. No path was found."}, {"member": "bare β-Ga₂O₃(010)", "note": "O* + Hacnac → O–H* + acnac*. acnac is 4-iminopent-2-en-2-olate. H goes to a bridging O of the same Ga atom. It's on the prepared surface, which can rebuild to a lower form. A path with no barrier was found."}], "agreement": {"margin": 0.03, "all methods but RPBE": {"on_each_member's_sign": {"agree": 11, "disagree": 0}, "on_each_pair's_order": {"agree": 50, "disagree": 1, "too_close_to_tell": 4}}, "all methods": {"on_each_member's_sign": {"agree": 6, "disagree": 5}, "on_each_pair's_order": {"agree": 41, "disagree": 11, "too_close_to_tell": 3}}, "HSE06-D3(BJ) against r²SCAN+rVV10": {"on_each_member's_sign": {"agree": 11, "disagree": 0}, "on_each_pair's_order": {"agree": 53, "disagree": 0, "too_close_to_tell": 2}, "mean_difference": -0.00636, "mean_absolute_difference_as_percent_of_the_mean_size": 3.2, "mean_absolute_difference_in_changes_between_members_as_percent_of_their_mean_size": 11.9}, "rev-vdW-DF2 against r²SCAN+rVV10": {"on_each_member's_sign": {"agree": 11, "disagree": 0}, "on_each_pair's_order": {"agree": 54, "disagree": 0, "too_close_to_tell": 1}, "mean_difference": 0.281, "mean_absolute_difference_as_percent_of_the_mean_size": 17.0, "mean_absolute_difference_in_changes_between_members_as_percent_of_their_mean_size": 14.7}, "ωB97M-V against r²SCAN+rVV10": {"on_each_member's_sign": {"agree": 10, "disagree": 0}, "on_each_pair's_order": {"agree": 40, "disagree": 1, "too_close_to_tell": 4}, "mean_difference": 0.049, "mean_absolute_difference_as_percent_of_the_mean_size": 3.6, "mean_absolute_difference_in_changes_between_members_as_percent_of_their_mean_size": 10.0}, "RPBE against r²SCAN+rVV10": {"on_each_member's_sign": {"agree": 6, "disagree": 5}, "on_each_pair's_order": {"agree": 44, "disagree": 10, "too_close_to_tell": 1}, "mean_difference": 1.57, "mean_absolute_difference_as_percent_of_the_mean_size": 94.7, "mean_absolute_difference_in_changes_between_members_as_percent_of_their_mean_size": 66.4}}}, {"quantity": "the adsorption energy, in eV", "methods_and_checks": ["A model of a step in thermal atomic layer etching. Materials and reagents are varied systematically, so this pair needn't be a known or workable etch. A star marks what is bound to the surface. Each gas is the one written molecule, though some would condense or form dimers, as those of Al and Ga do strongly. Plane-wave PAW DFT on slabs in the DFT code, with no zero-point terms. A learned potential proposed the structures, r²SCAN+rVV10 converged them, and any other method is a single point on those. This sort of step hasn't been checked against measurements on surfaces. RPBE has no dispersion term, so can put a state that dispersion binds, as it does a large adsorbed molecule, far too high. The methods' agreement is therefore also counted without it. A search with twice the effort and another seed led DFT to a highest saddle or a product over 0.1 eV lower in 8 of 28 repeated cases (by up to 1.19 eV), and to another sort of outcome in 3. On bare oxides alone, it found a lower one in 4 of 7."], "members": [{"member": "amorphous SiO₂ with 1.4 free OH per nm²", "note": "O* + Hacnac → O–H* + acnac*. acnac is 4-iminopent-2-en-2-olate. The reacting Si is in a strained three-membered ring, so it's probably more reactive than most of a silica surface. It's on the prepared surface, which can rebuild to a lower form. Its own record lists a doubt.", "r²SCAN+rVV10": -2.31, "HSE06-D3(BJ)": -2.27, "rev-vdW-DF2": -2.11, "RPBE": -0.9, "ωB97M-V": -2.33}, {"member": "bare MgO(100)", "note": "O* + Hacnac → O–H* + acnac*. acnac is 4-iminopent-2-en-2-olate. The ligand lands beside the reacting atom.", "r²SCAN+rVV10": -1.15, "HSE06-D3(BJ)": -1.29, "rev-vdW-DF2": -0.93, "RPBE": 0.07, "ωB97M-V": -1.16}, {"member": "bare amorphous Al₂O₃", "note": "O* + Hacnac → O–H* + acnac*. acnac is 4-iminopent-2-en-2-olate. Its own record lists a doubt.", "r²SCAN+rVV10": -2.16, "HSE06-D3(BJ)": -2.16, "rev-vdW-DF2": -1.95, "RPBE": -0.8, "ωB97M-V": -2.18}, {"member": "bare amorphous HfO₂", "note": "O* + Hacnac → O–H* + acnac*. acnac is 4-iminopent-2-en-2-olate. Its own record lists a doubt.", "r²SCAN+rVV10": -2.52, "HSE06-D3(BJ)": -2.53, "rev-vdW-DF2": -2.2, "RPBE": -0.89, "ωB97M-V": -2.57}, {"member": "bare bixbyite Y₂O₃(111)", "note": "O* + Hacnac → O–H* + acnac*. acnac is 4-iminopent-2-en-2-olate. The ligand lands beside the reacting atom.", "r²SCAN+rVV10": -1.92, "HSE06-D3(BJ)": -1.92, "rev-vdW-DF2": -1.66, "RPBE": -0.33, "ωB97M-V": -2.0}, {"member": "bare monoclinic HfO₂(-111)", "note": "O* + Hacnac → O–H* + acnac*. acnac is 4-iminopent-2-en-2-olate. Its own record lists a doubt.", "r²SCAN+rVV10": -2.22, "HSE06-D3(BJ)": -2.2, "rev-vdW-DF2": -1.87, "RPBE": -0.37, "ωB97M-V": -2.3}, {"member": "bare monoclinic ZrO₂(-111)", "note": "O* + Hacnac → O–H* + acnac*. acnac is 4-iminopent-2-en-2-olate. Its own record lists a doubt.", "r²SCAN+rVV10": -2.09, "HSE06-D3(BJ)": -2.14, "rev-vdW-DF2": -1.8, "RPBE": -0.34, "ωB97M-V": -2.2}, {"member": "bare rutile SnO₂(110)", "note": "O* + Hacnac → O–H* + acnac*. acnac is 4-iminopent-2-en-2-olate. Its own record lists a doubt.", "r²SCAN+rVV10": -2.78, "HSE06-D3(BJ)": -2.68, "rev-vdW-DF2": -2.26, "RPBE": -0.64}, {"member": "bare rutile TiO₂(110)", "note": "O* + Hacnac → O–H* + acnac*. acnac is 4-iminopent-2-en-2-olate. Its own record lists a doubt.", "r²SCAN+rVV10": -2.12, "HSE06-D3(BJ)": -2.13, "rev-vdW-DF2": -1.78, "RPBE": -0.11, "ωB97M-V": -2.19}, {"member": "bare wurtzite ZnO(10-10)", "note": "O* + Hacnac → O–H* + acnac*. acnac is 4-iminopent-2-en-2-olate.", "r²SCAN+rVV10": -1.87, "HSE06-D3(BJ)": -1.75, "rev-vdW-DF2": -1.56, "RPBE": -0.44, "ωB97M-V": -1.82}, {"member": "bare α-Al₂O₃(0001)", "note": "O* + Hacnac → O–H* + acnac*. acnac is 4-iminopent-2-en-2-olate.", "r²SCAN+rVV10": -2.55, "HSE06-D3(BJ)": -2.68, "rev-vdW-DF2": -2.28, "RPBE": -1.15, "ωB97M-V": -2.55}, {"member": "bare α-MoO₃(010)", "note": "O* + Hacnac → O–H* + acnac*. acnac is 4-iminopent-2-en-2-olate. The gap all but closes on the way. HSE06-D3(BJ) is less sure here. Its own record lists a doubt.", "r²SCAN+rVV10": -0.62, "HSE06-D3(BJ)": -0.42, "rev-vdW-DF2": -0.61, "RPBE": -0.03}, {"member": "bare β-Ga₂O₃(010)", "note": "O* + Hacnac → O–H* + acnac*. acnac is 4-iminopent-2-en-2-olate. It's on the prepared surface, which can rebuild to a lower form.", "r²SCAN+rVV10": -2.64, "HSE06-D3(BJ)": -2.53, "rev-vdW-DF2": -2.2, "RPBE": -0.88, "ωB97M-V": -2.64}], "agreement": {"margin": 0.03, "all methods but RPBE": {"on_each_member's_sign": {"agree": 13, "disagree": 0}, "on_each_pair's_order": {"agree": 69, "disagree": 2, "too_close_to_tell": 7}}, "all methods": {"on_each_member's_sign": {"agree": 11, "disagree": 1, "too_close_to_tell": 1}, "on_each_pair's_order": {"agree": 55, "disagree": 13, "too_close_to_tell": 10}}, "HSE06-D3(BJ) against r²SCAN+rVV10": {"on_each_member's_sign": {"agree": 13, "disagree": 0}, "on_each_pair's_order": {"agree": 71, "disagree": 1, "too_close_to_tell": 6}, "mean_difference": 0.0192, "mean_absolute_difference_as_percent_of_the_mean_size": 3.5, "mean_absolute_difference_in_changes_between_members_as_percent_of_their_mean_size": 17.2}, "rev-vdW-DF2 against r²SCAN+rVV10": {"on_each_member's_sign": {"agree": 13, "disagree": 0}, "on_each_pair's_order": {"agree": 72, "disagree": 2, "too_close_to_tell": 4}, "mean_difference": 0.288, "mean_absolute_difference_as_percent_of_the_mean_size": 13.9, "mean_absolute_difference_in_changes_between_members_as_percent_of_their_mean_size": 21.0}, "ωB97M-V against r²SCAN+rVV10": {"on_each_member's_sign": {"agree": 11, "disagree": 0}, "on_each_pair's_order": {"agree": 50, "disagree": 0, "too_close_to_tell": 5}, "mean_difference": -0.0355, "mean_absolute_difference_as_percent_of_the_mean_size": 2.1, "mean_absolute_difference_in_changes_between_members_as_percent_of_their_mean_size": 12.1}, "RPBE against r²SCAN+rVV10": {"on_each_member's_sign": {"agree": 11, "disagree": 1, "too_close_to_tell": 1}, "on_each_pair's_order": {"agree": 58, "disagree": 13, "too_close_to_tell": 7}, "mean_difference": 1.55, "mean_absolute_difference_as_percent_of_the_mean_size": 74.7, "mean_absolute_difference_in_changes_between_members_as_percent_of_their_mean_size": 67.4}}}, {"quantity": "the reaction energy, in eV", "methods_and_checks": ["A model of a step in thermal atomic layer etching. Materials and reagents are varied systematically, so this pair needn't be a known or workable etch. A star marks what is bound to the surface. Each gas is the one written molecule, though some would condense or form dimers, as those of Al and Ga do strongly. Plane-wave PAW DFT on slabs in the DFT code, with no zero-point terms. A learned potential proposed the structures, r²SCAN+rVV10 converged them, and any other method is a single point on those. This sort of step hasn't been checked against measurements on surfaces. RPBE has no dispersion term, so can put a state that dispersion binds, as it does a large adsorbed molecule, far too high. The methods' agreement is therefore also counted without it. A search with twice the effort and another seed led DFT to a highest saddle or a product over 0.1 eV lower in 8 of 28 repeated cases (by up to 1.19 eV), and to another sort of outcome in 3. On bare oxides alone, it found a lower one in 4 of 7."], "members": [{"member": "amorphous SiO₂ with 1.4 free OH per nm²", "note": "O* + Hacnac → O–H* + acnac*. acnac is 4-iminopent-2-en-2-olate. The reacting Si is in a strained three-membered ring, so it's probably more reactive than most of a silica surface. It's on the prepared surface, which can rebuild to a lower form. The surface after is in the lowest form that was found with the ligand on that atom, and not the path's own. The surface's own O may have changed sites or bonds in it. Its own record lists a doubt. ", "r²SCAN+rVV10": -2.8, "rev-vdW-DF2": -2.43, "RPBE": -0.95, "HSE06-D3(BJ)": -2.81, "ωB97M-V": -2.77}, {"member": "bare MgO(100)", "note": "O* + Hacnac → O–H* + acnac*. acnac is 4-iminopent-2-en-2-olate. The surface after is in the lowest form that was found with the ligand on that atom, and not the path's own. The surface's own O may have changed sites or bonds in it.", "r²SCAN+rVV10": -1.0, "rev-vdW-DF2": -0.72, "RPBE": 0.16, "HSE06-D3(BJ)": -1.16, "ωB97M-V": -1.01}, {"member": "bare amorphous Al₂O₃", "note": "O* + Hacnac → O–H* + acnac*. acnac is 4-iminopent-2-en-2-olate. The surface after is in the lowest form that was found with the ligand on that atom, and not the path's own. The surface's own O may have changed sites or bonds in it. Its own record lists a doubt.", "r²SCAN+rVV10": -3.19, "rev-vdW-DF2": -3.01, "RPBE": -2.1, "HSE06-D3(BJ)": -3.13, "ωB97M-V": -3.23}, {"member": "bare amorphous HfO₂", "note": "O* + Hacnac → O–H* + acnac*. acnac is 4-iminopent-2-en-2-olate. The surface after is in the lowest form that was found with the ligand on that atom, and not the path's own. The surface's own O may have changed sites or bonds in it. Its own record lists a doubt.", "r²SCAN+rVV10": -3.05, "rev-vdW-DF2": -2.63, "RPBE": -1.23, "HSE06-D3(BJ)": -3.12, "ωB97M-V": -3.18}, {"member": "bare bixbyite Y₂O₃(111)", "note": "O* + Hacnac → O–H* + acnac*. acnac is 4-iminopent-2-en-2-olate. It's to the lowest product that was found, and not the path's own. In that product the ligand is mainly on another metal atom than the reacting one.", "r²SCAN+rVV10": -2.99, "HSE06-D3(BJ)": -3.02, "rev-vdW-DF2": -2.6, "RPBE": -1.3, "ωB97M-V": -3.21}, {"member": "bare monoclinic HfO₂(-111)", "note": "O* + Hacnac → O–H* + acnac*. acnac is 4-iminopent-2-en-2-olate. The surface after is in the lowest form that was found with the ligand on that atom, and not the path's own. The surface's own O may have changed sites or bonds in it. Its own record lists a doubt.", "r²SCAN+rVV10": -2.6, "rev-vdW-DF2": -2.13, "RPBE": -0.53, "HSE06-D3(BJ)": -2.61, "ωB97M-V": -2.74}, {"member": "bare monoclinic ZrO₂(-111)", "note": "O* + Hacnac → O–H* + acnac*. acnac is 4-iminopent-2-en-2-olate. The surface after is in the lowest form that was found with the ligand on that atom, and not the path's own. The surface's own O may have changed sites or bonds in it. Its own record lists a doubt.", "r²SCAN+rVV10": -2.37, "rev-vdW-DF2": -1.97, "RPBE": -0.4, "HSE06-D3(BJ)": -2.46, "ωB97M-V": -2.55}, {"member": "bare rutile SnO₂(110)", "note": "O* + Hacnac → O–H* + acnac*. acnac is 4-iminopent-2-en-2-olate. The surface after is in the lowest form that was found with the ligand on that atom, and not the path's own. The surface's own O may have changed sites or bonds in it. Its own record lists a doubt.", "r²SCAN+rVV10": -3.12, "rev-vdW-DF2": -2.51, "RPBE": -0.99, "HSE06-D3(BJ)": -3.1}, {"member": "bare rutile TiO₂(110)", "note": "O* + Hacnac → O–H* + acnac*. acnac is 4-iminopent-2-en-2-olate. The surface after is in the lowest form that was found with the ligand on that atom, and not the path's own. The surface's own O may have changed sites or bonds in it. Its own record lists a doubt.", "r²SCAN+rVV10": -1.88, "rev-vdW-DF2": -1.52, "RPBE": 0.08, "HSE06-D3(BJ)": -1.96, "ωB97M-V": -2.0}, {"member": "bare wurtzite ZnO(10-10)", "note": "O* + Hacnac → O–H* + acnac*. acnac is 4-iminopent-2-en-2-olate. The surface after is in the lowest form that was found with the ligand on that atom, and not the path's own. The surface's own O may have changed sites or bonds in it.", "r²SCAN+rVV10": -2.2, "rev-vdW-DF2": -1.87, "RPBE": -0.91, "HSE06-D3(BJ)": -2.12, "ωB97M-V": -2.23}, {"member": "bare α-Al₂O₃(0001)", "note": "O* + Hacnac → O–H* + acnac*. acnac is 4-iminopent-2-en-2-olate. The surface after is in the lowest form that was found with the ligand on that atom, and not the path's own. The surface's own O may have changed sites or bonds in it.", "r²SCAN+rVV10": -3.15, "rev-vdW-DF2": -2.78, "RPBE": -1.54, "HSE06-D3(BJ)": -3.21, "ωB97M-V": -3.14}, {"member": "bare α-MoO₃(010)", "note": "O* + Hacnac → O–H* + acnac*. acnac is 4-iminopent-2-en-2-olate. The gap all but closes on the way. Its value was withheld."}, {"member": "bare β-Ga₂O₃(010)", "note": "O* + Hacnac → O–H* + acnac*. acnac is 4-iminopent-2-en-2-olate. It's on the prepared surface, which can rebuild to a lower form. The surface after is in the lowest form that was found with the ligand on that atom, and not the path's own. In that form the metal atom has moved by 1.4 Å, and the value includes that. The surface's own O may have changed sites or bonds in it. In that form, 1 of the surface's own O has changed site. That state's energy includes this, on which the methods can differ much.", "r²SCAN+rVV10": -4.05, "rev-vdW-DF2": -3.55, "RPBE": -2.36, "HSE06-D3(BJ)": -4.1, "ωB97M-V": -4.21}], "agreement": {"margin": 0.03, "all methods but RPBE": {"on_each_member's_sign": {"agree": 12, "disagree": 0}, "on_each_pair's_order": {"agree": 55, "disagree": 5, "too_close_to_tell": 6}}, "all methods": {"on_each_member's_sign": {"agree": 10, "disagree": 2}, "on_each_pair's_order": {"agree": 53, "disagree": 8, "too_close_to_tell": 5}}, "rev-vdW-DF2 against r²SCAN+rVV10": {"on_each_member's_sign": {"agree": 12, "disagree": 0}, "on_each_pair's_order": {"agree": 62, "disagree": 2, "too_close_to_tell": 2}, "mean_difference": 0.39, "mean_absolute_difference_as_percent_of_the_mean_size": 14.4, "mean_absolute_difference_in_changes_between_members_as_percent_of_their_mean_size": 14.1}, "HSE06-D3(BJ) against r²SCAN+rVV10": {"on_each_member's_sign": {"agree": 12, "disagree": 0}, "on_each_pair's_order": {"agree": 61, "disagree": 1, "too_close_to_tell": 4}, "mean_difference": -0.0333, "mean_absolute_difference_as_percent_of_the_mean_size": 2.2, "mean_absolute_difference_in_changes_between_members_as_percent_of_their_mean_size": 9.0}, "ωB97M-V against r²SCAN+rVV10": {"on_each_member's_sign": {"agree": 11, "disagree": 0}, "on_each_pair's_order": {"agree": 50, "disagree": 2, "too_close_to_tell": 3}, "mean_difference": -0.09, "mean_absolute_difference_as_percent_of_the_mean_size": 3.7, "mean_absolute_difference_in_changes_between_members_as_percent_of_their_mean_size": 11.0}, "RPBE against r²SCAN+rVV10": {"on_each_member's_sign": {"agree": 10, "disagree": 2}, "on_each_pair's_order": {"agree": 60, "disagree": 5, "too_close_to_tell": 1}, "mean_difference": 1.69, "mean_absolute_difference_as_percent_of_the_mean_size": 62.7, "mean_absolute_difference_in_changes_between_members_as_percent_of_their_mean_size": 46.7}}}]}